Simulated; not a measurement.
{"property": "segregation of a dopant, solute or vacancy to a planar fault", "host": "BN", "host_structure": "zinc-blende", "fault": "intrinsic stacking fault on (1 1 1)", "guest": "S on a site of N, at a charge of +1", "series": ["Guests on sites of N at the intrinsic stacking fault on (1 1 1) in zinc-blende BN"], "definition": "A segregation energy is that of the cell with the guest at a site, less that with it at the reference, 10.7 Å from the fault's middle. A negative one means that the fault binds the guest. The cell has a uniform background of opposite charge, and no free carriers. The record is for this charge alone, which needn't be the stable one. The fault is polar: in r²SCAN an electron's potential energy steps by +0.083 eV across it, as the height rises towards the cation face. So a positive guest lies 0.083 eV higher anywhere below the fault, until free carriers screen the step. Its energies are shifted to count from the crystal on the other side, with the repeated cell's own field taken out. Every method takes r²SCAN's step, so they agree more than they otherwise would.", "method": "r²SCAN in our DFT code, with plane waves and PAW, in a fixed periodic cell of 264 sites, in which the faults lie 23 Å apart and the guest 8.8 Å from its images. The learned potential PET-MAD, which knows no charge, relaxed 24 starts, with the guest or its neighbours pushed off each site. r²SCAN relaxed every atom, from each ideal site, shaken and without symmetry. The plane waves faded out smoothly about a cutoff of 510 eV, with Gaussian smearing of 0.01 eV, and energies are taken to zero width. The k-mesh was 3×3×1, shifted off Γ. Our DFT code's search for lower electronic states ran on each final structure, and included magnetic ones. HSE06 and PBEsol repeated the main sites as single points on r²SCAN's structures, at 480 and 480 eV. The structures were scaled by 0.999 for PBEsol, which brings the pure host to that functional's own volume. As one of a random few per cent, r²SCAN's single points were repeated in VASP 6.6.1, at 520 eV and from our DFT code's moments. There is no spin–orbit coupling, and no vibration or temperature. Neighbours are listed out to 1.91 Å, or to 1.22 times the nearest one's distance if that is more.", "known_errors": "No segregation energy has been checked against a measurement. Wider or longer cells moved ten guests' energies by 0.003 eV (3%) on average, and at most by 0.019. A search with about three times the starts, and harder shakes, changed one of 32 cases drawn at random by over 0.01 eV: an interstitial H, by 0.08. None of those guests had a lone pair.", "segregation_energy_on_the_site_nearest_the_fault's_middle_eV": {"r2SCAN": -0.092, "HSE06": -0.082, "PBEsol": -0.099, "r2SCAN in VASP": -0.089}, "agreement": "The methods agree on the sign. They span 0.017, or 19% of their mean size.", "lowest_site_near_the_fault": {"height_ang": 1.84, "segregation_energy_eV": {"r2SCAN": -0.118, "HSE06": -0.115, "PBEsol": -0.121, "r2SCAN in VASP": -0.115}}, "sites": [{"height_ang": -0.26, "segregation_energy_eV": {"r2SCAN": -0.092, "HSE06": -0.082, "PBEsol": -0.099, "r2SCAN in VASP": -0.089}, "r2SCAN": {"without_the_guest": {"stacking": "hexagonal", "neighbours_ang": "3 B at 1.566, 1 B at 1.575", "bader_charge_e": -2.26}, "neighbours_ang": "3 B at 1.788, 1 B at 1.800", "move_off_the_site_ang": 0.0, "bader_charge_e": -1.46, "gap_on_a_mesh_that_misses_the_band_edges_eV": 5.17}}, {"height_ang": 1.84, "segregation_energy_eV": {"r2SCAN": -0.118, "HSE06": -0.115, "PBEsol": -0.121, "r2SCAN in VASP": -0.115}, "r2SCAN": {"without_the_guest": {"stacking": "hexagonal", "neighbours_ang": "3 B at 1.564, 1 B at 1.574", "bader_charge_e": -2.26}, "neighbours_ang": "3 B at 1.786, 1 B at 1.802", "move_off_the_site_ang": 0.0, "bader_charge_e": -1.46, "gap_on_a_mesh_that_misses_the_band_edges_eV": 5.21}}, {"height_ang": -2.36, "segregation_energy_eV": {"r2SCAN": 0.047}, "r2SCAN": {"without_the_guest": {"stacking": "cubic", "neighbours_ang": "4 B at 1.564", "bader_charge_e": -2.27}, "neighbours_ang": "4 B at 1.786", "move_off_the_site_ang": 0.0, "bader_charge_e": -1.48, "gap_on_a_mesh_that_misses_the_band_edges_eV": 5.0}}, {"height_ang": 3.93, "segregation_energy_eV": {"r2SCAN": -0.023}, "r2SCAN": {"without_the_guest": {"stacking": "cubic", "neighbours_ang": "4 B at 1.563", "bader_charge_e": -2.26}, "neighbours_ang": "3 B at 1.783, 1 B at 1.790", "move_off_the_site_ang": 0.0, "bader_charge_e": -1.47, "gap_on_a_mesh_that_misses_the_band_edges_eV": 5.03}}, {"height_ang": 10.18, "segregation_energy_eV": {"r2SCAN": 0.0}, "r2SCAN": {"without_the_guest": {"stacking": "cubic", "neighbours_ang": "4 B at 1.563", "bader_charge_e": -2.26}, "neighbours_ang": "3 B at 1.783, 1 B at 1.789", "move_off_the_site_ang": 0.0, "bader_charge_e": -1.47, "gap_on_a_mesh_that_misses_the_band_edges_eV": 4.71}}, {"height_ang": -10.7, "role": "the reference", "stands_at_eV": 0.082, "r2SCAN": {"without_the_guest": {"stacking": "cubic", "neighbours_ang": "4 B at 1.563", "bader_charge_e": -2.26}, "neighbours_ang": "3 B at 1.783, 1 B at 1.789", "move_off_the_site_ang": 0.0, "bader_charge_e": -1.47, "gap_on_a_mesh_that_misses_the_band_edges_eV": 4.68}}], "clean_fault_r2SCAN": {"energy_mJ_per_m2": 208, "expansion_along_the_normal_ang": 0.037, "volume_for_each_site_ang3": 5.89}, "perfect_crystal_r2SCAN": {"space_group": "F-43m (216)", "unstrained_cell_to_which_the_indices_refer": {"a_ang": 3.61, "b_ang": 3.61, "c_ang": 3.61, "alpha": 90.0, "beta": 90.0, "gamma": 90.0}, "bulk_modulus_at_fixed_shape_and_sites_GPa": 391, "unstrained_gap_eV": 5.0}, "structures_r2SCAN": {"about": "The atoms are those nearest the guest, in Å from it, with z along the fault's normal.", "cell_ang": [[7.657, -4.421, 0.0], [0.0, 8.842, 0.0], [0.0, 0.0, 22.962]], "at_a_height_of_-0.26_ang": ["S 0.000 0.000 0.000", "B 1.455 0.840 0.613", "B 0.000 -1.680 0.613", "B -1.455 0.840 0.613", "B 0.000 0.000 -1.800", "N 1.306 2.242 0.012", "N 2.595 0.010 0.012", "N -1.289 -2.252 0.012", "N 1.289 -2.252 0.012", "N -2.595 0.010 0.012", "N -1.306 2.242 0.012", "N 1.294 0.747 -2.147", "N 0.000 -1.494 -2.147", "N -1.294 0.747 -2.147", "N 1.305 0.754 2.146", "N 0.000 -1.507 2.146", "N -1.305 0.754 2.145", "B 0.000 0.000 2.656"], "at_the_reference": ["S 0.000 0.000 0.000", "B -1.454 -0.839 0.601", "B 1.454 -0.839 0.601", "B 0.000 1.679 0.601", "B 0.000 0.000 -1.789", "N 1.291 2.252 0.007", "N 2.595 -0.008 0.007", "N -1.305 -2.244 0.007", "N 1.305 -2.244 0.007", "N -2.595 -0.008 0.007", "N -1.291 2.252 0.007", "N 1.294 0.747 -2.131", "N 0.000 -1.494 -2.131", "N -1.294 0.747 -2.131", "N -1.305 -0.753 2.124", "N 1.305 -0.753 2.124", "N 0.000 1.506 2.124"]}, "run_times": ["r²SCAN relaxation of the perfect crystal, in our DFT code (2 atoms): 6 s on 8 vCPUs (AMD EPYC).", "r²SCAN relaxation of a fault, with single points of it and of the perfect crystal, in our DFT code, 2 runs (22 to 46 atoms): 34 to 106 s each on 16 vCPUs (AMD EPYC).", "a search of a guest's sites and forms on the learned potential PET-MAD (264 atoms): 333 s on 16 vCPUs (AMD EPYC).", "r²SCAN runs of the wide cell without a guest, in our DFT code, 2 runs (264 atoms): 18 to 66 s each on 16 vCPUs (AMD EPYC, Intel Xeon).", "r²SCAN relaxation and single point of a guest at one site, in our DFT code, 6 runs (264 atoms): 180 to 266 s each on 16 vCPUs (AMD EPYC, Intel Xeon).", "HSE06 single points on r²SCAN's structures, in our DFT code (264 atoms): 52 s on one H100.", "PBEsol search for the perfect crystal's volume, in our DFT code (2 atoms): 4 s on 8 vCPUs (AMD EPYC).", "PBEsol single points on r²SCAN's structures, in our DFT code, 3 runs (264 atoms): 88 to 181 s each on 16 vCPUs (AMD EPYC, AMD EPYC 9755)."]}